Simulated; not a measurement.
{"formula": "BaSrB2O5", "space_group": "P2_1/c", "property": "orbital make-up of the electronic states", "method": {"name": "r²SCAN, with Löwdin's projections of the states", "program": "our DFT code", "known_error": "In our tests on 61 crystals, our DFT code and VASP agreed within 0.05 eV on a centre and 1 point on a share nine times in ten, but another choice of orbitals often changes a share by 10 to 60% of itself, and typically moves a centre by 0.1 eV, or by 0.3 for an early metal's d and 0.7 for a metal's p."}, "notes": ["Our DFT code projects the states on free atoms' orbitals, made orthogonal by Löwdin's method, and our own script averages over energy, so counts and shares are approximate.", "A shell's centre is the mean energy of the middle 80% of its filled states, over all its element's atoms, and its marks are the means around their 10% and 90% points. Its count includes its share of the bonds, so a formally empty shell has one too.", "What a shell has below the lowest energy that is counted, as in the 2s bands of N, O and F, is left out, so its count can be short.", "Energies are from the valence-band top, and states are counted down to −12 eV, or −17 for Ba 5p. A shell may have gaps between its marks, so its centre is a mean and needn't be a level. Weight in a distant band can pull a mark far out, and the centre too.", "The shares of the highest filled and the lowest empty state are means over any states that are degenerate with them. Those within 0.3 eV can differ, since a flatter band nearby can outweigh that state.", "The empty d shells of Ba and Sr are projected on for the shares, and not for the counts.", "The d shells of Ba and Sr are wide enough to take in part of the neighbours' states, so their weight in the filled states can be too high.", "These states are calculated without spin–orbit coupling, which would split Ba 5p.", "The remaining notes are on the crystal's structure and ground state.", "The gap in r²SCAN is typically 20 to 30% too narrow, by our tests."], "caution": "Some of these results are doubtful; see the notes after them.", "structure": {"cell": {"a": 6.88, "b": 20.963, "c": 8.287, "beta": 117.54}, "sites": [["Ba", "4e", 0.0014, 0.221, 0.2571], ["Ba", "4e", 0.4715, 0.0353, 0.2347], ["Sr", "4e", 0.0252, 0.5815, 0.7906], ["Sr", "4e", 0.4854, 0.1636, 0.733], ["B", "4e", 0.1398, 0.0722, 0.3907], ["B", "4e", 0.1422, 0.5578, 0.4334], ["B", "4e", 0.3589, 0.6874, 0.1139], ["B", "4e", 0.3543, 0.1868, 0.0635], ["O", "4e", 0.0513, 0.0885, 0.1989], ["O", "4e", 0.1208, 0.1179, 0.4975], ["O", "4e", 0.2313, 0.5793, 0.6077], ["O", "4e", 0.2265, 0.5081, 0.38], ["O", "4e", 0.247, 0.0161, 0.4465], ["O", "4e", 0.2718, 0.7467, 0.0868], ["O", "4e", 0.2649, 0.2385, 0.1017], ["O", "4e", 0.2646, 0.1567, 0.9005], ["O", "4e", 0.3601, 0.6475, 0.9858], ["O", "4e", 0.4456, 0.6616, 0.2967]], "relaxed_in": "r²SCAN", "starting_structure": "a guess, made by putting other elements into another crystal's structure, and relaxing or resizing it with learned potentials"}, "values": {"filled_shells": {"Ba 5p": {"electrons_per_atom": 5.9, "centre_eV": -10.43, "lower_mark_eV": -10.6, "upper_mark_eV": -9.4}, "B 2p": {"electrons_per_atom": 1.1, "centre_eV": -4.0, "lower_mark_eV": -6.7, "upper_mark_eV": -2.4}, "O 2p": {"electrons_per_atom": 5.1, "centre_eV": -2.27, "lower_mark_eV": -5.3, "upper_mark_eV": -0.4}}, "shares_within_0.3_eV_of_the_valence_band_top_percent": {"O 2p": 94, "Ba 5d": 2, "Sr 4d": 1, "the rest": 2}, "shares_within_0.3_eV_of_the_conduction_band_bottom_percent": {"Ba 5d": 6, "Sr 4d": 5, "O 2p": 3, "the rest": 86}, "shares_of_the_highest_filled_state_percent": {"O 2p": 95, "Sr 4d": 1, "Ba 5d": 1, "the rest": 3}, "shares_of_the_lowest_empty_state_percent": {"Ba 5d": 4, "Sr 4d": 4, "O 2p": 1, "the rest": 90}}, "ground_state": {"method": "r²SCAN", "program": "our DFT code", "energy_above_hull_meV_per_atom": 0, "magnetic_order": "none"}, "notes_on_the_results": {"notes": ["The highest energy at which Ba 5p holds most of the states is −10.25 eV, and the next band begins 2.95 eV above that.", "The rest of the states lies in shells that aren't named, such as most elements' outer s, or in no orbital, as between the atoms. At the conduction-band bottom it is so large that the named shells are a poor description. Most metals' empty p shells aren't projected on, so their neighbours' counts and shares take in part of that weight."]}, "run_times": {"this_property": ["Our DFT code, r²SCAN single point with density of states, 2 runs (72 atoms, 48 k-points, 216-point k-mesh for the density of states): 8.6 to 8.8 min each on 16 vCPUs (AMD EPYC).", "Of these, the runs added for the analysis of the shells (methods run: r²SCAN) used 2.3 vCPU-hours.", "Of these, the runs added for the analysis of the band edges (methods run: r²SCAN) used 2.4 vCPU-hours.", "A calculation may also rest on runs that weren't added for it."]}}